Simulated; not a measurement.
{"formula": "MoO3", "space_group": "P2_1/c", "property": "Raman spectrum", "method": {"name": "harmonic modes at Γ, from force constants, Born charges and Raman tensors by perturbation theory in r²SCAN, with Placzek's formula for a powder's areas at 532 nm and 300 K, off resonance", "program": "The DFT code, with our own scripts for the modes, their symmetries and their areas", "known_error": "In our tests on 40 insulators, half of 110 measured Raman lines were met within 1.4%, and nine in ten within 7%; the line of largest area was the one that is measured strongest in 8 of 10 crystals (whose spectra we took from memory), and no efficiency was set against a measured one."}, "notes": ["Strongest means of largest area. Widths aren't calculated, and a narrow line may stand taller.", "Only a few kinds of bond are examined in naming a mode's motion, so it may also stretch others.", "The remaining notes are on the crystal's structure and ground state.", "A crystal with this formula and space group has been made, but this one began from another, predicted structure, and needn't have the same arrangement of atoms.", "The gap in r²SCAN is typically 20 to 30% too narrow, by our tests."], "caution": "Some of these results are doubtful; see the notes after them.", "structure": {"cell": {"a": 5.53, "b": 5.484, "c": 7.183, "beta": 91.26}, "sites": [["Mo", "4e", 0.2437, 0.1665, 0.2411], ["O", "4e", 0.0238, 0.505, 0.2846], ["O", "4e", 0.2537, 0.1884, 0.5033], ["O", "4e", 0.4597, 0.5574, 0.7151]], "relaxed_in": "r²SCAN", "starting_structure": "a guess, made by putting other elements into another crystal's structure, and relaxing or resizing it with learned potentials"}, "values": {"lines_allowed_by_symmetry": 24, "strongest_line_cm-1": 856, "strongest_line_percent_of_area": 52, "strongest_line_efficiency_1e-9_per_cm_per_sr": 5000, "total_efficiency_1e-9_per_cm_per_sr": 9700, "lines": [{"frequency_cm-1": 63, "symmetry": "Ag", "area_percent_of_strongest": 21, "kinetic_energy_and_motion": "O 77%, Mo 23%"}, {"frequency_cm-1": 68, "symmetry": "Bg", "area_percent_of_strongest": 8, "kinetic_energy_and_motion": "O 100%"}, {"frequency_cm-1": 85, "symmetry": "Ag", "area_percent_of_strongest": 2, "kinetic_energy_and_motion": "Mo 84%, O 16%"}, {"frequency_cm-1": 96, "symmetry": "Bg", "area_percent_of_strongest": "<1", "kinetic_energy_and_motion": "Mo 65%, O 35%"}, {"frequency_cm-1": 128, "symmetry": "Ag", "area_percent_of_strongest": "<1", "kinetic_energy_and_motion": "O 56%, Mo 44%"}, {"frequency_cm-1": 178, "symmetry": "Ag", "area_percent_of_strongest": "<1", "kinetic_energy_and_motion": "O 71%, Mo 29%"}, {"frequency_cm-1": 180, "symmetry": "Ag", "area_percent_of_strongest": "<1", "kinetic_energy_and_motion": "Mo 57%, O 43%"}, {"frequency_cm-1": 214, "symmetry": "Bg", "area_percent_of_strongest": "<1", "kinetic_energy_and_motion": "Mo 71%, O 29%"}, {"frequency_cm-1": 232, "symmetry": "Bg", "area_percent_of_strongest": "<1", "kinetic_energy_and_motion": "O 72%, Mo 28%"}, {"frequency_cm-1": 296, "symmetry": "Bg", "area_percent_of_strongest": 2, "kinetic_energy_and_motion": "O 72%, Mo 28%"}, {"frequency_cm-1": 296, "symmetry": "Ag", "area_percent_of_strongest": 7, "kinetic_energy_and_motion": "O 94%"}, {"frequency_cm-1": 316, "symmetry": "Ag", "area_percent_of_strongest": 2, "kinetic_energy_and_motion": "O 93%"}, {"frequency_cm-1": 335, "symmetry": "Bg", "area_percent_of_strongest": "<1", "kinetic_energy_and_motion": "O 95%"}, {"frequency_cm-1": 345, "symmetry": "Ag", "area_percent_of_strongest": 5, "kinetic_energy_and_motion": "O 82%, Mo 18%"}, {"frequency_cm-1": 397, "symmetry": "Bg", "area_percent_of_strongest": "<1", "kinetic_energy_and_motion": "O 97%"}, {"frequency_cm-1": 415, "symmetry": "Bg", "area_percent_of_strongest": "<1", "kinetic_energy_and_motion": "O 100%"}, {"frequency_cm-1": 429, "symmetry": "Ag", "area_percent_of_strongest": "<1", "kinetic_energy_and_motion": "O 98%"}, {"frequency_cm-1": 487, "symmetry": "Bg", "area_percent_of_strongest": 1, "kinetic_energy_and_motion": "Mo 67%, O 33%"}, {"frequency_cm-1": 495, "symmetry": "Ag", "area_percent_of_strongest": "<1", "kinetic_energy_and_motion": "O 99%; stretches Mo–O"}, {"frequency_cm-1": 755, "symmetry": "Bg", "area_percent_of_strongest": 3, "kinetic_energy_and_motion": "O 85%, Mo 15%; stretches Mo–O"}, {"frequency_cm-1": 764, "symmetry": "Bg", "area_percent_of_strongest": 33, "kinetic_energy_and_motion": "O 88%; stretches Mo–O"}, {"frequency_cm-1": 856, "symmetry": "Ag", "area_percent_of_strongest": 100, "kinetic_energy_and_motion": "O 91%; stretches Mo–O"}, {"frequency_cm-1": 910, "symmetry": "Ag", "area_percent_of_strongest": 3, "kinetic_energy_and_motion": "O 80%, Mo 20%; stretches Mo–O"}, {"frequency_cm-1": 1031, "symmetry": "Bg", "area_percent_of_strongest": "<1", "kinetic_energy_and_motion": "O 97%; stretches Mo–O"}], "optical_modes_by_where_symmetry_allows_them": {"Raman": "12Ag + 12Bg", "infrared": "11Au + 10Bu"}, "mean_electronic_permittivity": 5.28}, "measured": ["Measured on MoO3 (Pnma): electronic permittivity 5.31.", "Measured on MoO3 (Pnma): electronic permittivity 5.7."], "ground_state": {"method": "r²SCAN", "program": "dft", "energy_above_hull_meV_per_atom": 0, "magnetic_order": "none"}, "notes_on_the_results": {"notes": ["In the vibration at 856 cm⁻¹, with the largest move of an atom taken as 0.1 Å, the first-order changes of length include −0.01 to +0.11 Å for Mo–O (1.73 to 1.89 Å long, and changing most at 1.73).", "For the three strongest lines, the sites with at least 15% of the kinetic energy are: O1 (59%) and O3 (32%) in the Ag line at 856 cm⁻¹; O3 (49%) and O1 (32%) in the Bg line at 764 cm⁻¹; O3 (46%), O1 (24%) and Mo (23%) in the Ag line at 63 cm⁻¹. An element's sites are numbered in the structure's order.", "With a least direct gap of only 2.15 eV in r²SCAN, the Raman strengths are rough, and in our test a gap of 1.2 eV gave ZnO the wrong strongest line. They grow fast as a gap narrows, so any error in the gap shows in them, and a laser of 2.33 eV that is near the real gap, or above it, gives other strengths, by resonance.", "A separate calculation of its harmonic spectrum, by frozen waves, found no imaginary mode at its own wavevectors."]}, "run_times": {"this_property": ["r²SCAN DFPT Γ-point phonons, permittivity and Born charges with their ground state (16 atoms, 72 k-points, further k-points of its own for the field's response): 47 s on 16 vCPUs (AMD EPYC).", "r²SCAN DFPT Γ-point phonons with their ground state (16 atoms, 280 k-points): 75 s on 16 vCPUs (AMD EPYC).", "r²SCAN DFPT Raman tensors and χ⁽²⁾ with their ground state (16 atoms, 80 k-points, 245-point k-mesh for the density and further k-points of its own for the field's response): 2.0 min on 16 vCPUs (AMD EPYC).", "Together these used 65 vCPU-minutes."]}}